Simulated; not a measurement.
{"material": "P6₃/mmc LiO(0001) on P6₃mc BeO(0001)A", "family": "junctions of semiconductors and insulators", "design": {"substrate": "BeO", "film": "LiO", "fit": 1}, "method": "One abrupt interface between two stoichiometric slabs in vacuum, at 0 K, with the film strained to the substrate. Indices are on the axes of each space group's standard setting. Each crystal was relaxed beforehand in r²SCAN+rVV10 in VASP. The learned potential PET-MAD ranked its faces and endings, and with D3 chose the arrangement, and but for magnetic metals and some other magnets set the film's thinning and inner displacements and each slab's far face, which DFT holds as they are. r²SCAN+rVV10 in our DFT code (PAW, 480 eV, dipole correction) relaxed up to 6 Å on each side of the interface, and the same atoms of each slab alone, for up to three pairs of endings. The values are those of the pair with the highest work of separation less the cost of its two cuts, which is the potential's less what the bare slabs gain in DFT. Band edges are those of the unstrained bulk crystals in HSE06, plus any spin–orbit shift from r²SCAN in VASP, lined up by the atoms' potentials in each slab's middle, and followed to the interface along any field there.", "check_against_measurements": {"summary": "The valence offsets were compared with published measurements on 103 pairs, whatever face was measured, and the conduction offsets on 40, many of them derived from measured gaps. They were 0.91 and 0.93 eV off (root mean square). Half of the valence offsets were within 0.38 eV, but 19 missed by over 1 eV, and the worst by 3.9 eV. Sorted afterwards, those with a face that is said to be made neutral by a partly filled plane, or with a warning of a field, did no better than predicting no change, and those with a gap of over 6 eV were about 1.2 eV off. The work and the dipole are unchecked. About a fifth of the library was added after this comparison: most of its magnets, ordered alloys and semimetals, every crystal of over 24 atoms, and those with Pr, Nd or a noble gas.", "properties": {"valence offset": {"bar": "missed, with a mean error in a change of 0.92 eV, against a bar of 0.35 and 1.76 for predicting no change", "least_change_taken_as_resolved": "0.95 eV"}, "conduction offset": {"bar": "missed, with a mean error in a change of 0.70 eV, against a bar of 0.35 and 1.42 for predicting no change", "least_change_taken_as_resolved": "0.95 eV"}}}, "warnings": ["Nothing tests how far the two crystals would react in time, or whether this interface could be grown. Other faces, endings or oxygen contents can give very different values."], "caution": "Some of these results are doubtful; see the notes after them.", "substrate": {"formula": "BeO", "space_group": "P6_3mc", "lattice_lengths_A": [2.689, 2.689, 4.366], "face": "(0001)A", "cells_in_the_ending": 4, "outer_planes_before_relaxing": "Be₃, O₄ at 0.5 Å, Be₄ at 2.2 Å, O₄ at 2.7 Å", "on_the_relaxed_bare_face": "each element's outermost atom lies at a depth of 0.0 Å for Be and 0.2 Å for O", "hse06_gap_eV": 9.59, "r2scan_rvv10_gap_without_spin_orbit_coupling_eV": 8.51, "spin_orbit_coupling_included": false, "bare_ionisation_energy_eV": 7.41, "bare_electron_affinity_eV": -2.19}, "film": {"formula": "LiO", "space_group": "P6_3/mmc", "lattice_lengths_A": [3.1, 3.1, 7.562], "face": "(0001)", "cells_in_the_ending": 2, "outer_planes_before_relaxing": "Li, O₂ at 1.1 Å, Li₂ at 1.9 Å, O₂ at 2.7 Å", "on_the_relaxed_bare_face": "each element's outermost atom lies at a depth of 0.0 Å for Li and 0.6 Å for O", "note": "The lattice lengths are the unstrained crystal's, and the bare levels the strained film's.", "hse06_gap_eV": 4.36, "r2scan_rvv10_gap_without_spin_orbit_coupling_eV": 2.72, "spin_orbit_coupling_included": false, "bare_ionisation_energy_eV": 4.06, "bare_electron_affinity_eV": -0.3}, "fit": "6 cells of LiO(0001) on 8 of BeO(0001)A, with [01-10] along [11-20], in 50.1 Å² and 264 atoms; the film is strained by +0.1% and +0.1% in the plane and +0.1% along its normal", "values": {"valence_offset_eV": 1.9, "conduction_offset_eV": -3.33, "work_of_separation_J_per_m2": 1.58, "shortest_distance_across_A": 1.8, "interface_dipole_eV": -1.45, "alignment": "straddling (type I), with the lower conduction edge in LiO and the higher valence edge in LiO"}, "standard_errors": {"valence_offset_eV": 0.22, "conduction_offset_eV": 0.22, "interface_dipole_eV": 0.22}, "definitions": {"valence_offset_eV": "The film's valence edge less the substrate's.", "conduction_offset_eV": "The film's conduction edge less the substrate's.", "work_of_separation_J_per_m2": "The energy to part the interface into two relaxed slabs, with the film still strained.", "shortest_distance_across_A": "The shortest distance between an atom of the substrate and one of the film.", "interface_dipole_eV": "How far joining raises the film's levels against the substrate's, from where a common vacuum level puts them.", "standard_errors": "Rough allowances for tied endings, a field in a slab, charge in r²SCAN's bands or a semimetal's gap on the k-mesh. They aren't statistical, and leave out the method's own error."}, "search": ["the learned potential PET-MAD, with D3's dispersion, relaxed 32 placings of 2 pairs of endings, and has a work of separation of 1.75 J/m² for this one", "BeO(0001)A is made neutral by a partly filled outer plane, and ends, before relaxing and in 4 cells of its face, in Be₃, O₄ at 0.5 Å, Be₄ at 2.2 Å, O₄ at 2.7 Å", "LiO(0001) is made neutral by a partly filled outer plane, and ends, before relaxing and in 2 cells of its face, in Li, O₂ at 1.1 Å, Li₂ at 1.9 Å, O₂ at 2.7 Å"], "other_endings": ["in the same DFT with BeO ending in O, Be₄ at 1.7 Å, O₄ at 2.2 Å, which ranks 1.43 J/m² behind: valence offset +5.34 eV, conduction offset +0.11 eV, dipole −0.29 eV and work of separation 0.63 J/m², with a bare ionisation energy of 9.69 eV for BeO and Li–O nearest across (its joined cell's furthest atom, of O, moved 1.67 Å; less sure, for a field in a slab, states deep in a bare slab's gap, a rearranged joined cell and a rearranged bare slab)"], "bonding": "shortest distance across 1.80 Å (O–Be, the film's atom first); contacts within 1.17 times their covalent radii and 0.7 Å of both atoms' shortest: O–Be 2.0 per nm² at 1.80 Å, Li–O 14.0 per nm² at 1.90–2.26 Å, Li–Be 6.0 per nm² at 2.22–2.39 Å", "structure": {"cell_A": [[5.377, 0.0, 0.0], [0.0, 9.314, 0.0], [0.0, 0.0, 51.2]], "symbols": "Be O O O O Be Be Be Be O O O O Be Be Be Be O O O O Be Be Be Be O O O O Be Be Be Be O O O O Be Be Be Be O O O O Be Be Be Be O O O O Be Be Be Be O O O O Be Be Be Be O O O O Be Be Be Be O O O O Be Be Be Be O O O O Be Be Be Be O O O O Be Be Be Be O O O O Be Be Be Be O O O O Be Be Be Be O O O O Be Be Be Be O O O O Be Be Be Be O O O O Be Be Be Be O O O O Be Be Be Li O O Li Li O O Li Li O O Li Li O O Li Li O O Li Li O O Li Li O O Li Li O O Li Li O O Li Li O O Li Li O O Li Li O O Li Li O O Li Li O O Li Li O O Li Li O O Li Li O O Li Li O O Li Li O O Li Li O O Li Li O O Li Li O O Li Li O O Li Li O O Li Li O O Li Li O O Li Li O O Li Li O O Li Li O O Li Li O O Li", "substrate_atoms": 144, "positions_from_the_learned_potential_A": [[4.03, 2.33, 6.79], [4.03, 0.87, 7.35], [2.77, 3.06, 7.35], [1.34, 0.78, 7.51], [5.3, 3.06, 7.35], [1.34, 3.88, 7.74], [2.6, 1.5, 8.0], [4.03, 3.99, 8.0], [0.09, 1.5, 8.01], [1.34, 3.88, 9.49], [2.69, 1.55, 9.62], [4.03, 3.88, 9.62], [5.38, 1.55, 9.62], [4.03, 0.77, 10.11], [2.68, 3.11, 10.12], [1.34, 0.78, 10.15], [0.01, 3.11, 10.12], [4.03, 0.78, 11.77], [2.69, 3.1, 11.77], [1.34, 0.78, 11.77], [-0.0, 3.1, 11.77], [1.34, 3.88, 12.3], [2.69, 1.55, 12.3], [4.03, 3.88, 12.3], [-0.0, 1.55, 12.3], [1.34, 3.88, 13.95], [2.69, 1.55, 13.95], [4.03, 3.88, 13.95], [-0.0, 1.55, 13.95], [4.03, 0.78, 14.48], [2.69, 3.1, 14.48], [1.34, 0.78, 14.48], [-0.0, 3.1, 14.48], [4.03, 0.78, 16.13], [2.69, 3.1, 16.13], [1.34, 0.78, 16.13], [-0.0, 3.1, 16.13], [1.34, 3.88, 16.66], [2.69, 1.55, 16.66], [4.03, 3.88, 16.66], [-0.0, 1.55, 16.66], [1.34, 3.88, 18.32], [2.69, 1.55, 18.32], [4.03, 3.88, 18.32], [-0.0, 1.55, 18.32], [4.03, 0.78, 18.85], [2.69, 3.1, 18.85], [1.34, 0.78, 18.85], [-0.0, 3.1, 18.85], [4.03, 0.78, 20.5], [2.69, 3.1, 20.5], [1.34, 0.78, 20.5], [-0.0, 3.1, 20.5], [1.34, 3.88, 21.03], [2.69, 1.55, 21.03], [4.03, 3.88, 21.03], [-0.0, 1.55, 21.03], [1.34, 3.89, 22.68], [2.69, 1.54, 22.68], [4.02, 3.89, 22.68], [0.01, 1.56, 22.75], [4.01, 0.72, 23.2], [2.67, 3.13, 23.21], [1.37, 0.72, 23.12], [5.38, 3.19, 23.23], [4.04, 0.84, 24.84], [2.72, 3.05, 24.83], [1.34, 0.74, 24.82], [5.28, 3.09, 24.89], [2.67, 1.53, 24.97], [3.97, 3.9, 25.22], [0.01, 1.56, 24.74], [1.35, 6.99, 6.79], [1.34, 5.53, 7.35], [0.08, 7.72, 7.35], [4.03, 5.44, 7.51], [2.61, 7.72, 7.35], [4.03, 8.54, 7.74], [5.28, 6.16, 8.0], [1.34, 8.65, 8.0], [2.78, 6.16, 8.01], [4.03, 8.54, 9.49], [5.38, 6.21, 9.62], [1.34, 8.54, 9.62], [2.69, 6.21, 9.62], [1.34, 5.43, 10.11], [5.37, 7.77, 10.12], [4.03, 5.43, 10.15], [2.7, 7.77, 10.12], [1.34, 5.43, 11.77], [5.38, 7.76, 11.77], [4.03, 5.43, 11.77], [2.69, 7.76, 11.77], [4.03, 8.54, 12.3], [-0.0, 6.21, 12.3], [1.34, 8.54, 12.3], [2.69, 6.21, 12.3], [4.03, 8.54, 13.95], [-0.0, 6.21, 13.95], [1.34, 8.54, 13.95], [2.69, 6.21, 13.95], [1.34, 5.43, 14.48], [5.38, 7.76, 14.48], [4.03, 5.43, 14.48], [2.69, 7.76, 14.48], [1.34, 5.43, 16.13], [5.38, 7.76, 16.13], [4.03, 5.43, 16.13], [2.69, 7.76, 16.13], [4.03, 8.54, 16.66], [-0.0, 6.21, 16.66], [1.34, 8.54, 16.66], [2.69, 6.21, 16.66], [4.03, 8.54, 18.32], [-0.0, 6.21, 18.32], [1.34, 8.54, 18.32], [2.69, 6.21, 18.32], [1.34, 5.43, 18.85], [5.38, 7.76, 18.85], [4.03, 5.43, 18.85], [2.69, 7.76, 18.85], [1.34, 5.43, 20.5], [5.38, 7.76, 20.5], [4.03, 5.43, 20.5], [2.69, 7.76, 20.5], [4.03, 8.54, 21.03], [-0.0, 6.21, 21.03], [1.34, 8.54, 21.03], [2.69, 6.21, 21.03], [4.03, 8.53, 22.68], [0.0, 6.2, 22.69], [1.34, 8.52, 22.66], [2.7, 6.22, 22.68], [1.37, 5.43, 23.24], [5.37, 7.76, 23.24], [4.03, 5.45, 23.17], [2.69, 7.77, 23.27], [1.4, 5.48, 24.86], [0.04, 7.71, 24.84], [4.04, 5.45, 24.88], [2.62, 7.77, 24.89], [0.06, 6.2, 25.12], [1.3, 8.47, 25.37], [2.68, 6.28, 25.27], [1.66, 0.64, 44.41], [3.34, 3.75, 43.69], [0.78, 2.19, 43.84], [2.62, 2.2, 42.93], [5.1, 0.64, 43.16], [3.4, 3.75, 42.16], [0.76, 2.19, 42.31], [1.61, 0.64, 41.14], [4.33, 2.2, 41.13], [2.52, 2.19, 40.02], [5.21, 0.64, 40.02], [3.42, 3.75, 39.25], [0.73, 2.2, 39.25], [2.52, 2.2, 38.48], [5.21, 0.64, 38.48], [1.63, 0.64, 37.36], [4.32, 2.2, 37.36], [3.42, 3.75, 36.24], [0.73, 2.2, 36.24], [2.52, 2.2, 35.47], [5.21, 0.64, 35.47], [3.42, 3.75, 34.7], [0.73, 2.19, 34.7], [1.63, 0.64, 33.58], [4.31, 2.2, 33.58], [2.52, 2.19, 32.45], [5.21, 0.64, 32.45], [3.42, 3.75, 31.68], [0.73, 2.2, 31.68], [2.53, 2.2, 30.94], [5.22, 0.64, 30.94], [1.65, 0.64, 29.82], [4.32, 2.18, 29.81], [3.45, 3.74, 28.63], [0.7, 2.2, 28.83], [2.4, 2.15, 27.93], [5.26, 0.59, 27.97], [3.34, 3.63, 27.12], [0.63, 2.23, 27.32], [4.32, 2.11, 26.6], [1.66, 3.75, 44.41], [3.34, 6.85, 43.69], [0.78, 5.3, 43.84], [2.62, 5.3, 42.93], [5.1, 3.75, 43.16], [3.4, 6.85, 42.16], [0.76, 5.3, 42.31], [1.61, 3.75, 41.14], [4.33, 5.3, 41.13], [2.52, 5.3, 40.02], [5.21, 3.75, 40.02], [3.42, 6.85, 39.25], [0.73, 5.3, 39.25], [2.52, 5.3, 38.48], [5.21, 3.75, 38.48], [1.63, 3.75, 37.36], [4.32, 5.3, 37.36], [3.42, 6.85, 36.24], [0.73, 5.3, 36.24], [2.52, 5.3, 35.47], [5.21, 3.75, 35.47], [3.42, 6.85, 34.7], [0.73, 5.3, 34.7], [1.63, 3.75, 33.58], [4.31, 5.3, 33.58], [2.52, 5.3, 32.45], [5.21, 3.75, 32.45], [3.42, 6.85, 31.68], [0.73, 5.3, 31.68], [2.53, 5.3, 30.93], [5.21, 3.75, 30.94], [1.62, 3.77, 29.8], [4.33, 5.35, 29.77], [3.42, 6.83, 28.68], [0.74, 5.3, 28.78], [2.55, 5.29, 27.82], [5.22, 3.83, 27.98], [3.42, 6.88, 27.16], [0.75, 5.28, 27.27], [1.36, 3.86, 25.9], [1.66, 6.85, 44.41], [3.34, 0.64, 43.69], [0.78, 8.4, 43.84], [2.62, 8.4, 42.93], [5.1, 6.85, 43.16], [3.4, 0.64, 42.16], [0.76, 8.4, 42.31], [1.61, 6.85, 41.14], [4.33, 8.41, 41.13], [2.52, 8.4, 40.02], [5.21, 6.85, 40.02], [3.42, 0.64, 39.25], [0.73, 8.4, 39.25], [2.52, 8.4, 38.48], [5.21, 6.85, 38.48], [1.63, 6.85, 37.36], [4.32, 8.4, 37.36], [3.42, 0.64, 36.24], [0.73, 8.41, 36.24], [2.52, 8.4, 35.47], [5.21, 6.85, 35.47], [3.42, 0.64, 34.7], [0.73, 8.4, 34.7], [1.63, 6.85, 33.58], [4.31, 8.4, 33.58], [2.52, 8.4, 32.45], [5.21, 6.85, 32.45], [3.42, 0.64, 31.68], [0.73, 8.4, 31.68], [2.52, 8.4, 30.93], [5.21, 6.86, 30.93], [1.64, 6.83, 29.73], [4.29, 8.37, 29.78], [3.44, 0.64, 28.8], [0.81, 8.4, 28.6], [2.52, 8.39, 27.83], [5.22, 6.84, 27.79], [3.42, 0.65, 27.3], [0.64, 8.4, 27.09], [4.08, 8.5, 25.89]], "relaxed_positions_A": [[4.03, 2.33, 6.79], [4.03, 0.87, 7.35], [2.77, 3.06, 7.35], [1.34, 0.78, 7.51], [5.3, 3.06, 7.35], [1.34, 3.88, 7.74], [2.6, 1.5, 8.0], [4.03, 3.99, 8.0], [0.09, 1.5, 8.01], [1.34, 3.88, 9.49], [2.69, 1.55, 9.62], [4.03, 3.88, 9.62], [5.38, 1.55, 9.62], [4.03, 0.77, 10.11], [2.68, 3.11, 10.12], [1.34, 0.78, 10.15], [0.01, 3.11, 10.12], [4.03, 0.78, 11.77], [2.69, 3.1, 11.77], [1.34, 0.78, 11.77], [0.0, 3.1, 11.77], [1.34, 3.88, 12.3], [2.69, 1.55, 12.3], [4.03, 3.88, 12.3], [0.0, 1.55, 12.3], [1.34, 3.88, 13.95], [2.69, 1.55, 13.95], [4.03, 3.88, 13.95], [0.0, 1.55, 13.95], [4.03, 0.78, 14.48], [2.69, 3.1, 14.48], [1.34, 0.78, 14.48], [0.0, 3.1, 14.48], [4.03, 0.78, 16.13], [2.69, 3.1, 16.13], [1.34, 0.78, 16.13], [0.0, 3.1, 16.13], [1.34, 3.88, 16.66], [2.69, 1.55, 16.66], [4.03, 3.88, 16.66], [0.0, 1.55, 16.66], [1.34, 3.88, 18.32], [2.69, 1.55, 18.32], [4.03, 3.88, 18.32], [0.0, 1.55, 18.32], [4.03, 0.78, 18.85], [2.69, 3.1, 18.85], [1.34, 0.78, 18.85], [0.0, 3.1, 18.85], [4.03, 0.78, 20.5], [2.69, 3.1, 20.5], [1.34, 0.78, 20.5], [0.0, 3.1, 20.5], [1.34, 3.88, 21.03], [2.69, 1.55, 21.03], [4.03, 3.88, 21.03], [0.0, 1.55, 21.03], [1.34, 3.89, 22.67], [2.69, 1.54, 22.66], [4.03, 3.89, 22.67], [0.01, 1.56, 22.71], [4.02, 0.73, 23.2], [2.67, 3.13, 23.22], [1.36, 0.72, 23.14], [5.37, 3.18, 23.24], [4.05, 0.84, 24.83], [2.71, 3.05, 24.81], [1.35, 0.75, 24.82], [5.28, 3.1, 24.89], [2.68, 1.53, 25.02], [3.95, 3.91, 25.28], [0.02, 1.56, 24.86], [1.35, 6.99, 6.79], [1.34, 5.53, 7.35], [0.08, 7.72, 7.35], [4.03, 5.44, 7.51], [2.61, 7.72, 7.35], [4.03, 8.54, 7.74], [5.28, 6.16, 8.0], [1.34, 8.65, 8.0], [2.78, 6.16, 8.01], [4.03, 8.54, 9.49], [5.38, 6.21, 9.62], [1.34, 8.54, 9.62], [2.69, 6.21, 9.62], [1.34, 5.43, 10.11], [5.37, 7.77, 10.12], [4.03, 5.43, 10.15], [2.7, 7.77, 10.12], [1.34, 5.43, 11.77], [5.38, 7.76, 11.77], [4.03, 5.43, 11.77], [2.69, 7.76, 11.77], [4.03, 8.54, 12.3], [0.0, 6.21, 12.3], [1.34, 8.54, 12.3], [2.69, 6.21, 12.3], [4.03, 8.54, 13.95], [0.0, 6.21, 13.95], [1.34, 8.54, 13.95], [2.69, 6.21, 13.95], [1.34, 5.43, 14.48], [5.38, 7.76, 14.48], [4.03, 5.43, 14.48], [2.69, 7.76, 14.48], [1.34, 5.43, 16.13], [5.38, 7.76, 16.13], [4.03, 5.43, 16.13], [2.69, 7.76, 16.13], [4.03, 8.54, 16.66], [0.0, 6.21, 16.66], [1.34, 8.54, 16.66], [2.69, 6.21, 16.66], [4.03, 8.54, 18.32], [0.0, 6.21, 18.32], [1.34, 8.54, 18.32], [2.69, 6.21, 18.32], [1.34, 5.43, 18.85], [5.38, 7.76, 18.85], [4.03, 5.43, 18.85], [2.69, 7.76, 18.85], [1.34, 5.43, 20.5], [5.38, 7.76, 20.5], [4.03, 5.43, 20.5], [2.69, 7.76, 20.5], [4.03, 8.54, 21.03], [0.0, 6.21, 21.03], [1.34, 8.54, 21.03], [2.69, 6.21, 21.03], [4.03, 8.53, 22.67], [0.0, 6.2, 22.67], [1.34, 8.53, 22.65], [2.7, 6.22, 22.67], [1.37, 5.44, 23.26], [5.37, 7.75, 23.25], [4.03, 5.45, 23.19], [2.69, 7.77, 23.28], [1.41, 5.49, 24.86], [0.04, 7.7, 24.83], [4.05, 5.44, 24.88], [2.62, 7.78, 24.88], [0.07, 6.19, 25.2], [1.29, 8.47, 25.39], [2.7, 6.29, 25.32], [1.65, 0.66, 44.44], [3.33, 3.76, 43.71], [0.77, 2.21, 43.86], [2.61, 2.21, 42.96], [5.09, 0.66, 43.18], [3.39, 3.76, 42.19], [0.75, 2.21, 42.34], [1.6, 0.66, 41.17], [4.32, 2.21, 41.15], [2.51, 2.21, 40.05], [5.2, 0.66, 40.05], [3.41, 3.76, 39.28], [0.72, 2.21, 39.28], [2.51, 2.21, 38.51], [5.2, 0.66, 38.51], [1.62, 0.66, 37.39], [4.3, 2.21, 37.39], [3.41, 3.77, 36.26], [0.72, 2.21, 36.26], [2.51, 2.21, 35.49], [5.2, 0.66, 35.49], [3.41, 3.76, 34.72], [0.72, 2.21, 34.72], [1.62, 0.66, 33.6], [4.3, 2.21, 33.6], [2.51, 2.21, 32.48], [5.2, 0.66, 32.48], [3.41, 3.76, 31.71], [0.72, 2.21, 31.71], [2.52, 2.22, 30.95], [5.2, 0.65, 30.95], [1.64, 0.65, 29.85], [4.31, 2.19, 29.85], [3.45, 3.76, 28.57], [0.68, 2.22, 28.82], [2.37, 2.17, 27.96], [5.25, 0.6, 27.98], [3.27, 3.66, 27.05], [0.61, 2.27, 27.3], [4.28, 2.15, 26.68], [1.65, 3.76, 44.44], [3.33, 6.87, 43.71], [0.77, 5.32, 43.86], [2.61, 5.32, 42.96], [5.09, 3.76, 43.18], [3.39, 6.87, 42.19], [0.75, 5.32, 42.34], [1.6, 3.76, 41.17], [4.32, 5.32, 41.15], [2.51, 5.32, 40.05], [5.2, 3.76, 40.05], [3.41, 6.87, 39.28], [0.72, 5.32, 39.28], [2.51, 5.32, 38.51], [5.2, 3.76, 38.51], [1.62, 3.76, 37.39], [4.3, 5.32, 37.39], [3.41, 6.87, 36.26], [0.72, 5.32, 36.26], [2.51, 5.32, 35.49], [5.2, 3.76, 35.49], [3.41, 6.87, 34.72], [0.72, 5.32, 34.72], [1.62, 3.76, 33.6], [4.3, 5.32, 33.6], [2.51, 5.32, 32.48], [5.2, 3.76, 32.48], [3.41, 6.87, 31.71], [0.72, 5.32, 31.71], [2.52, 5.32, 30.95], [5.2, 3.77, 30.95], [1.61, 3.79, 29.85], [4.32, 5.37, 29.81], [3.41, 6.84, 28.64], [0.72, 5.34, 28.75], [2.52, 5.32, 27.84], [5.24, 3.86, 28.01], [3.4, 6.9, 27.11], [0.73, 5.32, 27.22], [1.36, 3.86, 25.92], [1.65, 6.87, 44.44], [3.33, 0.66, 43.71], [0.77, 8.42, 43.86], [2.61, 8.42, 42.96], [5.09, 6.87, 43.18], [3.39, 0.66, 42.19], [0.75, 8.42, 42.34], [1.6, 6.87, 41.17], [4.32, 8.42, 41.15], [2.51, 8.42, 40.05], [5.2, 6.87, 40.05], [3.41, 0.66, 39.28], [0.72, 8.42, 39.28], [2.51, 8.42, 38.51], [5.2, 6.87, 38.51], [1.62, 6.87, 37.39], [4.3, 8.42, 37.39], [3.41, 0.66, 36.26], [0.72, 8.42, 36.26], [2.51, 8.42, 35.49], [5.2, 6.87, 35.49], [3.41, 0.66, 34.72], [0.72, 8.42, 34.72], [1.62, 6.87, 33.6], [4.3, 8.42, 33.6], [2.51, 8.42, 32.48], [5.2, 6.87, 32.48], [3.41, 0.66, 31.71], [0.72, 8.42, 31.71], [2.51, 8.42, 30.95], [5.2, 6.87, 30.95], [1.62, 6.85, 29.76], [4.28, 8.4, 29.83], [3.41, 0.66, 28.78], [0.81, 8.43, 28.58], [2.52, 8.41, 27.85], [5.2, 6.86, 27.82], [3.4, 0.66, 27.27], [0.61, 8.41, 27.06], [4.08, 8.51, 25.9]], "largest_force_eV_per_A": 0.036}, "notes_on_the_results": {"warnings": ["The slab of BeO carries a field, by which its levels are put 1.45 eV higher at the interface than in its middle. The values are less sure for that.", "Alone, the slab of BeO has states deep in its gap, as a face that isn't fully reconstructed does. Its bare levels, the dipole and the work may therefore be far from a real surface's, and so may the line-up where the crystals hardly bond.", "LiO's bare levels, and so the dipole, are those of its partly filled plane, and may be far from a real surface's. So may the line-up, where the crystals hardly bond.", "The joined cell has rearranged, moving an atom of Li in LiO by 2.8 Å, and another search could end elsewhere.", "Alone, the slab of LiO has rearranged, moving an atom of Li by 2.4 Å, much as in the joined cell. Its bare levels are that slab's, and the work is measured against it."]}, "run_times": ["structure search with the learned potential PET-MAD and D3 (264 atoms): 612 s on 16 vCPUs (Intel Xeon).", "r²SCAN+rVV10 potentials and edges of a bulk crystal in our DFT code, 2 runs (4 to 8 atoms): 3 to 4 s each on 16 vCPUs (AMD EPYC).", "HSE06 band edges of a bulk crystal in our DFT code, 2 runs (4 to 8 atoms): 3 to 4 s each on 16 vCPUs (AMD EPYC).", "r²SCAN+rVV10 relaxation of a slab in our DFT code, 5 runs (120 to 264 atoms): 71 to 814 s each on 16 vCPUs (Intel Xeon).", "r²SCAN+rVV10 single point of a slab in our DFT code, 5 runs (120 to 264 atoms): 34 to 268 s each on 16 vCPUs (Intel Xeon)."]}